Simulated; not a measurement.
{"formula": "BaAl4As2O12", "space_group": "I4/m", "property": "orbital make-up of the electronic states", "method": {"name": "r²SCAN, with Löwdin's projections of the states", "program": "our DFT code", "known_error": "In our tests on 61 crystals, our DFT code and VASP agreed within 0.05 eV on a centre and 1 point on a share nine times in ten, but another choice of orbitals often changes a share by 10 to 60% of itself, and typically moves a centre by 0.1 eV, or by 0.3 for an early metal's d and 0.7 for a metal's p."}, "notes": ["Our DFT code projects the states on free atoms' orbitals, made orthogonal by Löwdin's method, and our own script averages over energy, so counts and shares are approximate.", "A shell's centre is the mean energy of the middle 80% of its filled states, over all its element's atoms, and its marks are the means around their 10% and 90% points. Its count includes its share of the bonds, so a formally empty shell has one too.", "What a shell has below the lowest energy that is counted, as in the 2s bands of N, O and F, is left out, so its count can be short.", "Energies are from the valence-band top, and states are counted down to −12 eV, or −17 for Ba 5p and As 4s. A shell may have gaps between its marks, so its centre is a mean and needn't be a level. Weight in a distant band can pull a mark far out, and the centre too.", "The shares of the highest filled and the lowest empty state are means over any states that are degenerate with them. Those within 0.3 eV can differ, since a flatter band nearby can outweigh that state.", "The rest of the states lies in shells that aren't named, such as most elements' outer s, or in no orbital, as between the atoms. At the lowest empty state it is so large that the named shells are a poor description. Most metals' empty p shells aren't projected on, so their neighbours' counts and shares take in part of that weight.", "The empty d shell of Ba is projected on for the shares, and not for the counts.", "The d shell of Ba is wide enough to take in part of the neighbours' states, so its weight in the filled states can be too high.", "These states are calculated without spin–orbit coupling, which would split Ba 5p.", "The remaining notes are on the crystal's structure and ground state.", "The gap in r²SCAN is typically 20 to 30% too narrow, by our tests."], "structure": {"cell": {"a": 9.646, "c": 8.463}, "sites": [["Ba", "4e", 0, 0, 0.2157], ["Al", "16i", 0.1499, 0.337, 0.1653], ["As", "8h", 0.1672, 0.6505, 0], ["O", "8h", 0.1565, 0.1989, 0], ["O", "8h", 0.1613, 0.4641, 0], ["O", "16i", 0.0429, 0.6681, 0.1625], ["O", "16i", 0.153, 0.2049, 0.3387]], "relaxed_in": "r²SCAN", "starting_structure": "a guess, made by putting other elements into another crystal's structure, and relaxing or resizing it with learned potentials"}, "values": {"filled_shells": {"Ba 5p": {"electrons_per_atom": 5.9, "centre_eV": -10.54, "lower_mark_eV": -11.0, "upper_mark_eV": -8.9}, "Al 3p": {"electrons_per_atom": 0.7, "centre_eV": -4.03, "lower_mark_eV": -6.8, "upper_mark_eV": -1.9}, "As 4s": {"electrons_per_atom": 0.7, "centre_eV": -9.46, "lower_mark_eV": -10.3, "upper_mark_eV": -7.6}, "As 4p": {"electrons_per_atom": 1.2, "centre_eV": -5.56, "lower_mark_eV": -6.5, "upper_mark_eV": -3.3}, "O 2p": {"electrons_per_atom": 5.1, "centre_eV": -2.78, "lower_mark_eV": -6.3, "upper_mark_eV": -0.7}}, "shares_within_0.3_eV_of_the_valence_band_top_percent": {"O 2p": 97, "the rest": 2}, "shares_within_0.3_eV_of_the_conduction_band_bottom_percent": {"As 4s": 27, "O 2p": 27, "Ba 5d": 20, "Al 3p": 1, "the rest": 24}, "shares_of_the_highest_filled_state_percent": {"O 2p": 99, "the rest": 1}, "shares_of_the_lowest_empty_state_percent": {"As 4s": 28, "O 2p": 24, "the rest": 47}}, "ground_state": {"method": "r²SCAN", "program": "our DFT code", "energy_above_hull_meV_per_atom": 0, "magnetic_order": "none"}, "notes_on_the_results": {"notes": ["The highest energy at which Ba 5p holds most of the states is −10.27 eV, and the next band begins 0.10 eV above that."]}, "run_times": {"this_property": ["Our DFT code, r²SCAN single point with density of states, 2 runs (38 atoms, 4×4×4 k-mesh, 9×9×9 k-mesh for the density of states): 52 to 57 s each on 16 vCPUs (AMD EPYC).", "Of these, the runs added for the analysis of the shells (methods run: r²SCAN) used 15 vCPU-minutes.", "Of these, the runs added for the analysis of the band edges (methods run: r²SCAN) used 14 vCPU-minutes.", "A calculation may also rest on runs that weren't added for it."]}}